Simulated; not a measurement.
{"material": "P6₃/m PrBr₃(11-20) on I-4 BAsO₄(100)", "family": "junctions of semiconductors and insulators", "design": {"substrate": "BAsO4", "film": "PrBr3", "fit": 1}, "method": "One abrupt interface between two stoichiometric slabs in vacuum, at 0 K, with the film strained to the substrate. Indices are on the axes of each space group's standard setting. Each crystal was relaxed beforehand in r²SCAN+rVV10 in VASP. The learned potential PET-MAD ranked its faces and endings, and with D3 chose the arrangement, and but for magnetic metals and some other magnets set the film's thinning and inner displacements and each slab's far face, which DFT holds as they are. r²SCAN+rVV10 in our DFT code (PAW, 480 eV, dipole correction) relaxed up to 6 Å on each side of the interface, and the same atoms of each slab alone, for up to three pairs of endings. The values are those of the pair with the highest work of separation less the cost of its two cuts, which is the potential's less what the bare slabs gain in DFT. Band edges are those of the unstrained bulk crystals in HSE06, plus any spin–orbit shift from r²SCAN in VASP, lined up by the atoms' potentials in each slab's middle, and followed to the interface along any field there.", "check_against_measurements": {"summary": "The valence offsets were compared with published measurements on 103 pairs, whatever face was measured, and the conduction offsets on 40, many of them derived from measured gaps. They were 0.91 and 0.93 eV off (root mean square). Half of the valence offsets were within 0.38 eV, but 19 missed by over 1 eV, and the worst by 3.9 eV. Sorted afterwards, those with a face that is said to be made neutral by a partly filled plane, or with a warning of a field, did no better than predicting no change, and those with a gap of over 6 eV were about 1.2 eV off. The work and the dipole are unchecked. About a fifth of the library was added after this comparison: most of its magnets, ordered alloys and semimetals, every crystal of over 24 atoms, and those with Pr, Nd or a noble gas.", "properties": {"valence offset": {"bar": "missed, with a mean error in a change of 0.92 eV, against a bar of 0.35 and 1.76 for predicting no change", "least_change_taken_as_resolved": "0.95 eV"}, "conduction offset": {"bar": "missed, with a mean error in a change of 0.70 eV, against a bar of 0.35 and 1.42 for predicting no change", "least_change_taken_as_resolved": "0.95 eV"}}}, "known_limit": "Our DFT code often warns that a k-mesh, which is shifted off Γ, lacks the crystal's symmetry. For 107 bulk crystals with that warning, the HSE06 gaps were within 0.1 eV of VASP's. Its effect on the slabs is untested.", "warnings": ["The 4f electrons of Pr are held in the core, as for a trivalent atom, by pslibrary's PAW files with an added f projector that was set by agreement with VASP.", "In real PrBr₃, 4f levels can lie inside this gap, which may then be narrower by over 1 eV, with a higher valence edge, and neither code has them.", "Nothing tests how far the two crystals would react in time, or whether this interface could be grown. Other faces, endings or oxygen contents can give very different values."], "caution": "Some of these results are doubtful; see the notes after them.", "substrate": {"formula": "BAsO4", "space_group": "I-4", "lattice_lengths_A": [4.447, 4.447, 6.805], "face": "(100)", "cells_in_the_ending": 1, "outer_planes_before_relaxing": "O, O at 0.5 Å, BAs at 1.2 Å, O₂ at 2.1 Å (the cut goes through a plane of O₃, and leaves it partly filled, with O)", "on_the_relaxed_bare_face": "each element's outermost atom lies at a depth of 0.0 Å for O, 1.1 Å for As and 1.6 Å for B", "hse06_gap_eV": 6.74, "r2scan_rvv10_gap_without_spin_orbit_coupling_eV": 5.36, "spin_orbit_coupling_included": true, "bare_ionisation_energy_eV": 11.25, "bare_electron_affinity_eV": 4.51}, "film": {"formula": "PrBr3", "space_group": "P6_3/m", "lattice_lengths_A": [7.934, 7.934, 4.442], "face": "(11-20)", "cells_in_the_ending": 1, "outer_planes_before_relaxing": "Br, Br at 0.8 Å, Br at 1.3 Å, Pr₂ at 2.1 Å (the cut goes through a plane of Br₂, and leaves it partly filled, with Br)", "on_the_relaxed_bare_face": "each element's outermost atom lies at a depth of 0.0 Å for Br and 2.0 Å for Pr", "note": "The lattice lengths are the unstrained crystal's, and the bare levels the strained film's.", "hse06_gap_eV": 4.31, "r2scan_rvv10_gap_without_spin_orbit_coupling_eV": 3.87, "spin_orbit_coupling_included": true, "bare_ionisation_energy_eV": 7.71, "bare_electron_affinity_eV": 3.4}, "fit": "1 cell of PrBr₃(11-20) on 2 of BAsO₄(100), with [0001] along [010], in 60.5 Å² and 148 atoms; the film is strained by +0.1% and −1.0% in the plane and +0.4% along its normal", "values": {"valence_offset_eV": 3.71, "conduction_offset_eV": 1.27, "work_of_separation_J_per_m2": 0.21, "shortest_distance_across_A": 2.84, "interface_dipole_eV": 0.17, "alignment": "staggered (type II), with the lower conduction edge in BAsO₄ and the higher valence edge in PrBr₃"}, "standard_errors": {}, "definitions": {"valence_offset_eV": "The film's valence edge less the substrate's.", "conduction_offset_eV": "The film's conduction edge less the substrate's.", "work_of_separation_J_per_m2": "The energy to part the interface into two relaxed slabs, with the film still strained.", "shortest_distance_across_A": "The shortest distance between an atom of the substrate and one of the film.", "interface_dipole_eV": "How far joining raises the film's levels against the substrate's, from where a common vacuum level puts them."}, "search": ["the learned potential PET-MAD, with D3's dispersion, relaxed 32 placings, and has a work of separation of 0.32 J/m² for this one", "BAsO₄ ends, before relaxing and in one cell of its face, in O, O at 0.5 Å, BAs at 1.2 Å, O₂ at 2.1 Å (the cut goes through a plane of O₃, and leaves it partly filled, with O)", "PrBr₃ ends, before relaxing and in one cell of its face, in Br, Br at 0.8 Å, Br at 1.3 Å, Pr₂ at 2.1 Å (the cut goes through a plane of Br₂, and leaves it partly filled, with Br)", "the potential has no spin, and was given La in place of Pr"], "other_endings": [], "bonding": "shortest distance across 2.84 Å (Br–O, the film's atom first); contacts within 1.17 times their covalent radii and 0.7 Å of both atoms' shortest: Pr–O 1.7 per nm² at 2.89 Å", "structure": {"cell_A": [[4.447, 0.0, 0.0], [0.0, 13.609, 0.0], [0.0, 0.0, 56.0]], "symbols": "O O B As O O O O B As O O O O B As O O O O B As O O O O B As O O O O B As O O O O B As O O O O B As O O O O B As O O O O B As O O O O B As O O O O B As O O O O B As O O O O B As O O O O B As O O O O B As O O O O B As O O O O B As O O Br Br Br Pr Pr Br Br Br Br Br Br Pr Pr Br Br Br Br Br Br Pr Pr Br Br Br Br Br Br Pr Pr Br Br Br Br Br Br Pr Pr Br Br Br", "substrate_atoms": 108, "positions_from_the_learned_potential_A": [[2.96, 4.06, 7.32], [0.92, 5.93, 8.01], [0.14, 13.34, 8.96], [2.28, 4.95, 8.46], [3.29, 6.2, 9.2], [0.7, 0.79, 9.66], [1.55, 4.26, 9.86], [3.2, 2.6, 10.14], [2.21, 3.44, 10.84], [4.42, 1.73, 10.89], [1.21, 2.64, 11.58], [2.95, 4.21, 11.87], [3.71, 0.8, 12.11], [0.99, 6.01, 12.38], [0.0, 0.0, 13.1], [2.22, 5.1, 13.1], [3.46, 6.01, 13.84], [0.73, 0.8, 14.09], [1.49, 4.2, 14.33], [3.22, 2.6, 14.59], [2.22, 3.4, 15.33], [0.0, 1.7, 15.33], [1.23, 2.6, 16.06], [2.96, 4.2, 16.32], [3.71, 0.8, 16.56], [0.99, 6.01, 16.82], [0.0, 0.0, 17.55], [2.22, 5.1, 17.55], [3.46, 6.01, 18.28], [0.73, 0.8, 18.54], [1.49, 4.2, 18.78], [3.22, 2.6, 19.04], [2.22, 3.4, 19.77], [0.0, 1.7, 19.77], [1.23, 2.6, 20.51], [2.96, 4.2, 20.76], [3.71, 0.8, 21.0], [0.99, 6.01, 21.26], [4.44, 0.0, 21.98], [2.22, 5.1, 21.99], [3.45, 6.0, 22.72], [0.74, 0.82, 22.97], [1.5, 4.23, 23.26], [3.26, 2.7, 23.55], [2.24, 3.49, 24.29], [0.06, 1.78, 24.17], [1.27, 2.61, 24.98], [2.88, 4.3, 25.3], [3.81, 0.79, 25.39], [1.16, 6.29, 25.9], [4.36, 13.32, 26.03], [2.16, 5.05, 26.67], [3.55, 5.99, 27.12], [1.49, 4.25, 27.88], [2.96, 10.86, 7.32], [0.92, 12.74, 8.01], [0.14, 6.54, 8.96], [2.28, 11.75, 8.46], [3.29, 13.0, 9.2], [0.7, 7.59, 9.66], [1.55, 11.06, 9.86], [3.2, 9.41, 10.14], [2.21, 10.25, 10.84], [4.42, 8.53, 10.89], [1.21, 9.44, 11.58], [2.95, 11.01, 11.87], [3.71, 7.6, 12.11], [0.99, 12.81, 12.38], [0.0, 6.8, 13.1], [2.22, 11.91, 13.1], [3.46, 12.81, 13.84], [0.73, 7.6, 14.09], [1.49, 11.01, 14.33], [3.22, 9.41, 14.59], [2.22, 10.21, 15.33], [0.0, 8.51, 15.33], [1.23, 9.41, 16.06], [2.96, 11.01, 16.32], [3.71, 7.6, 16.56], [0.99, 12.81, 16.82], [0.0, 6.8, 17.55], [2.22, 11.91, 17.55], [3.46, 12.81, 18.28], [0.73, 7.6, 18.54], [1.49, 11.01, 18.78], [3.22, 9.41, 19.04], [2.22, 10.21, 19.77], [0.0, 8.51, 19.77], [1.23, 9.41, 20.51], [2.96, 11.01, 20.76], [3.71, 7.6, 21.0], [0.99, 12.81, 21.26], [4.44, 6.79, 21.98], [2.23, 11.91, 21.98], [3.46, 12.82, 22.72], [0.73, 7.59, 22.98], [1.49, 11.03, 23.23], [3.16, 9.38, 23.47], [2.19, 10.19, 24.21], [4.42, 8.51, 24.16], [1.17, 9.42, 24.93], [2.91, 10.93, 25.24], [3.7, 7.61, 25.43], [1.18, 12.9, 25.75], [4.31, 6.6, 26.16], [2.2, 11.73, 26.56], [3.57, 12.69, 26.95], [1.59, 10.92, 27.82], [3.86, 10.46, 48.68], [1.63, 13.45, 47.96], [1.64, 3.29, 47.65], [3.85, 1.57, 46.57], [1.63, 10.6, 46.65], [3.85, 8.59, 45.78], [3.85, 12.28, 45.38], [3.86, 4.04, 44.72], [1.63, 1.26, 44.46], [1.63, 6.64, 43.84], [1.63, 10.26, 43.47], [3.85, 8.34, 42.58], [1.63, 3.77, 42.58], [3.85, 1.82, 41.74], [3.85, 5.47, 41.32], [3.85, 10.85, 40.7], [1.63, 8.07, 40.47], [1.63, 13.44, 39.85], [1.63, 3.48, 39.44], [3.85, 1.53, 38.6], [1.63, 10.58, 38.6], [3.85, 8.63, 37.75], [3.85, 12.27, 37.34], [3.85, 4.04, 36.72], [1.63, 1.26, 36.49], [1.63, 6.64, 35.87], [1.63, 10.28, 35.46], [3.85, 8.34, 34.62], [1.63, 3.77, 34.61], [3.85, 1.85, 33.84], [3.85, 5.44, 33.37], [3.86, 10.68, 32.72], [1.64, 7.98, 32.47], [1.63, 13.41, 32.09], [1.62, 3.5, 31.43], [3.84, 1.44, 30.75], [1.65, 10.41, 30.46], [3.88, 8.68, 29.42], [3.87, 12.25, 29.73], [1.59, 1.26, 28.68]], "relaxed_positions_A": [[2.96, 4.06, 7.32], [0.92, 5.93, 8.01], [0.14, 13.34, 8.96], [2.28, 4.95, 8.46], [3.29, 6.2, 9.2], [0.7, 0.79, 9.66], [1.55, 4.26, 9.86], [3.2, 2.6, 10.14], [2.21, 3.44, 10.84], [4.42, 1.73, 10.89], [1.21, 2.64, 11.58], [2.95, 4.21, 11.87], [3.71, 0.8, 12.11], [0.99, 6.01, 12.38], [0.0, 0.0, 13.1], [2.22, 5.1, 13.1], [3.46, 6.01, 13.84], [0.73, 0.8, 14.09], [1.49, 4.2, 14.33], [3.22, 2.6, 14.59], [2.22, 3.4, 15.33], [0.0, 1.7, 15.33], [1.23, 2.6, 16.06], [2.96, 4.2, 16.32], [3.71, 0.8, 16.56], [0.99, 6.01, 16.82], [0.0, 0.0, 17.55], [2.22, 5.1, 17.55], [3.46, 6.01, 18.28], [0.73, 0.8, 18.54], [1.49, 4.2, 18.78], [3.22, 2.6, 19.04], [2.22, 3.4, 19.77], [0.0, 1.7, 19.77], [1.23, 2.6, 20.51], [2.96, 4.2, 20.76], [3.71, 0.8, 21.0], [0.99, 6.01, 21.26], [4.45, 0.0, 21.99], [2.22, 5.1, 21.99], [3.45, 6.0, 22.71], [0.74, 0.82, 22.97], [1.5, 4.21, 23.23], [3.28, 2.7, 23.53], [2.25, 3.48, 24.28], [0.07, 1.77, 24.19], [1.29, 2.61, 24.96], [2.89, 4.33, 25.24], [3.81, 0.8, 25.4], [1.18, 6.32, 25.9], [4.39, 13.33, 26.05], [2.17, 5.05, 26.64], [3.57, 5.96, 27.1], [1.47, 4.19, 27.79], [2.96, 10.86, 7.32], [0.92, 12.74, 8.01], [0.14, 6.54, 8.96], [2.28, 11.75, 8.46], [3.29, 13.0, 9.2], [0.7, 7.59, 9.66], [1.55, 11.06, 9.86], [3.2, 9.41, 10.14], [2.21, 10.25, 10.84], [4.42, 8.53, 10.89], [1.21, 9.44, 11.58], [2.95, 11.01, 11.87], [3.71, 7.6, 12.11], [0.99, 12.81, 12.38], [0.0, 6.8, 13.1], [2.22, 11.91, 13.1], [3.46, 12.81, 13.84], [0.73, 7.6, 14.09], [1.49, 11.01, 14.33], [3.22, 9.41, 14.59], [2.22, 10.21, 15.33], [0.0, 8.51, 15.33], [1.23, 9.41, 16.06], [2.96, 11.01, 16.32], [3.71, 7.6, 16.56], [0.99, 12.81, 16.82], [0.0, 6.8, 17.55], [2.22, 11.91, 17.55], [3.46, 12.81, 18.28], [0.73, 7.6, 18.54], [1.49, 11.01, 18.78], [3.22, 9.41, 19.04], [2.22, 10.21, 19.77], [0.0, 8.51, 19.77], [1.23, 9.41, 20.51], [2.96, 11.01, 20.76], [3.71, 7.6, 21.0], [0.99, 12.81, 21.26], [4.44, 6.8, 21.99], [2.22, 11.91, 21.99], [3.45, 12.81, 22.72], [0.72, 7.59, 22.99], [1.49, 11.01, 23.21], [3.18, 9.38, 23.47], [2.2, 10.2, 24.22], [4.43, 8.51, 24.19], [1.18, 9.41, 24.93], [2.91, 10.96, 25.21], [3.7, 7.6, 25.43], [1.22, 12.95, 25.75], [4.33, 6.6, 26.17], [2.21, 11.75, 26.57], [3.61, 12.67, 26.94], [1.58, 10.89, 27.77], [3.85, 10.36, 48.68], [1.63, 13.35, 47.96], [1.63, 3.19, 47.65], [3.85, 1.46, 46.57], [1.62, 10.49, 46.66], [3.85, 8.49, 45.78], [3.85, 12.18, 45.38], [3.85, 3.94, 44.72], [1.63, 1.16, 44.46], [1.63, 6.53, 43.84], [1.63, 10.16, 43.47], [3.85, 8.23, 42.58], [1.63, 3.67, 42.58], [3.85, 1.72, 41.74], [3.85, 5.37, 41.32], [3.85, 10.75, 40.71], [1.63, 7.96, 40.48], [1.63, 13.34, 39.85], [1.63, 3.37, 39.45], [3.85, 1.43, 38.6], [1.63, 10.47, 38.6], [3.85, 8.52, 37.76], [3.85, 12.17, 37.34], [3.85, 3.94, 36.72], [1.63, 1.16, 36.49], [1.63, 6.54, 35.87], [1.63, 10.18, 35.47], [3.85, 8.23, 34.62], [1.63, 3.67, 34.62], [3.85, 1.75, 33.83], [3.85, 5.34, 33.37], [3.86, 10.61, 32.76], [1.63, 7.91, 32.46], [1.62, 13.28, 32.12], [1.62, 3.35, 31.43], [3.83, 1.3, 30.82], [1.64, 10.36, 30.61], [3.88, 8.67, 29.44], [3.86, 12.15, 29.72], [1.56, 1.18, 28.69]], "largest_force_eV_per_A": 0.069}, "notes_on_the_results": {"warnings": ["BAsO₄'s bare levels, and so the dipole, are those of its partly filled plane, and may be far from a real surface's. So may the line-up, where the crystals hardly bond.", "PrBr₃'s bare levels, and so the dipole, are those of its partly filled plane, and may be far from a real surface's. So may the line-up, where the crystals hardly bond."]}, "run_times": ["structure search with the learned potential PET-MAD and D3 (148 atoms): 502 s on 16 vCPUs (AMD EPYC).", "r²SCAN+rVV10 potentials and edges of a bulk crystal in our DFT code, 2 runs (6 to 8 atoms): 5 to 11 s each on 16 vCPUs (AMD EPYC, Intel Xeon).", "HSE06 band edges of a bulk crystal in our DFT code (6 atoms): 12 s on 16 vCPUs (Intel Xeon).", "HSE06 band edges of a bulk crystal in our DFT code (8 atoms): 16 s on 16 vCPUs (AMD EPYC).", "r²SCAN+rVV10 relaxation of a slab in our DFT code, 3 runs (40 to 148 atoms): 71 to 351 s each on 16 vCPUs (AMD EPYC, Intel Xeon).", "r²SCAN+rVV10 single point of a slab in our DFT code, 3 runs (40 to 148 atoms): 34 to 215 s each on 16 vCPUs (AMD EPYC, Intel Xeon)."]}